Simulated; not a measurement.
{"formula": "K3BiHg2O6", "space_group": "C2/m", "property": "orbital make-up of the electronic states", "method": {"name": "r²SCAN, with Löwdin's projections of the states", "program": "our DFT code", "known_error": "In our tests on 61 crystals, our DFT code and VASP agreed within 0.05 eV on a centre and 1 point on a share nine times in ten, but another choice of orbitals often changes a share by 10 to 60% of itself, and typically moves a centre by 0.1 eV, or by 0.3 for an early metal's d and 0.7 for a metal's p."}, "notes": ["Our DFT code projects the states on free atoms' orbitals, made orthogonal by Löwdin's method, and our own script averages over energy, so counts and shares are approximate.", "A shell's centre is the mean energy of the middle 80% of its filled states, over all its element's atoms, and its marks are the means around their 10% and 90% points. Its count includes its share of the bonds, so a formally empty shell has one too.", "What a shell has below the lowest energy that is counted, as in the 2s bands of N, O and F, is left out, so its count can be short.", "Energies are from the valence-band top, and states are counted down to −12 eV, or −17 for K 3p, Bi 6s and Hg 5d. A shell may have gaps between its marks, so its centre is a mean and needn't be a level. Weight in a distant band can pull a mark far out, and the centre too.", "The shares of the highest filled and the lowest empty state are means over any states that are degenerate with them. Those within 0.3 eV can differ, since a flatter band nearby can outweigh that state.", "The rest of the states lies in shells that aren't named, such as most elements' outer s, or in no orbital, as between the atoms. At the lowest empty state it is so large that the named shells are a poor description. Most metals' empty p shells aren't projected on, so their neighbours' counts and shares take in part of that weight.", "These states are calculated without spin–orbit coupling, which would split Bi 6p and Hg 5d.", "The remaining notes are on the crystal's structure and ground state.", "The gap in r²SCAN is typically 20 to 30% too narrow, by our tests."], "values": {"filled_shells": {"K 3p": {"electrons_per_atom": 5.9, "centre_eV": -12.44, "lower_mark_eV": -12.8, "upper_mark_eV": -12.2}, "Bi 6s": {"electrons_per_atom": 1.1, "centre_eV": -8.69, "lower_mark_eV": -9.3, "upper_mark_eV": -7.5}, "Bi 6p": {"electrons_per_atom": 1.1, "centre_eV": -3.59, "lower_mark_eV": -5.8, "upper_mark_eV": -2.5}, "Hg 5d": {"electrons_per_atom": 9.8, "centre_eV": -5.54, "lower_mark_eV": -6.2, "upper_mark_eV": -3.5}, "O 2p": {"electrons_per_atom": 5.1, "centre_eV": -1.84, "lower_mark_eV": -4.8, "upper_mark_eV": -0.5}}, "shares_within_0.3_eV_of_the_valence_band_top_percent": {"O 2p": 83, "Hg 5d": 10, "the rest": 6}, "shares_within_0.3_eV_of_the_conduction_band_bottom_percent": {"O 2p": 46, "Bi 6s": 11, "Hg 5d": 6, "the rest": 37}, "shares_of_the_highest_filled_state_percent": {"O 2p": 85, "Hg 5d": 9, "the rest": 6}, "shares_of_the_lowest_empty_state_percent": {"O 2p": 43, "Bi 6s": 9, "Hg 5d": 7, "the rest": 40}}, "structure": {"cell": {"a": 5.876, "b": 11.278, "c": 6.139, "beta": 102.24}, "sites": [["K", "2a", 0, 0, 0], ["K", "4g", 0, 0.3203, 0], ["Bi", "2d", 0, 0.5, 0.5], ["Hg", "4h", 0, 0.1522, 0.5], ["O", "4i", 0.3194, 0, 0.7474], ["O", "8j", 0.2377, 0.3606, 0.677]], "relaxed_in": "r²SCAN", "starting_structure": "a guess, made by putting other elements into another crystal's structure, and relaxing or resizing it with learned potentials"}, "ground_state": {"method": "r²SCAN", "program": "our DFT code", "energy_above_hull_meV_per_atom": 0, "magnetic_order": "none"}, "notes_on_the_results": {"notes": ["The highest energy at which K 3p holds most of the states is −12.10 eV, and the next band begins 3.20 eV above that."]}, "run_times": {"this_property": ["Our DFT code, r²SCAN single point with density of states (12 atoms, 5×5×5 k-mesh, 1,210-point k-mesh for the density of states): 56 s on 16 vCPUs (Intel Xeon)."]}}